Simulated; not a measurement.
{"title": "Li dissolved in NbB₂", "series": ["Guests in NbB₂, between the sites", "Guests in NbB₂, on the Nb site", "Li in conducting borides, oxides and phosphides, between the sites", "Li in conducting borides, oxides and phosphides, on a metal's site"], "method": "Plane-wave PAW DFT in our DFT code, in a neutral periodic cell of the ideal crystal, of fixed size, at 0 K, with no zero-point energy or spin–orbit coupling. The learned potential PET-OMat-S 1.0 proposed starting structures, and gives none of the values. r²SCAN relaxed them with quicker settings: a 2×2×2 k-mesh, a smearing of 0.2 eV, coarser grids, larger cores for a host's late metals, and plane waves that fade out around 390 eV. r²SCAN's energies are single points at those structures, on a 6×6×5 mesh (interpolated from a coarser one) with that cutoff at 390 eV and a search for lower electronic and magnetic states, and are extrapolated from a smearing of 0.1 eV to none. PBEsol, RPBE and optB86b-vdW gave single points on the coarse mesh, with spin only where r²SCAN has moments and with those structures stretched to each one's own lattice, and take r²SCAN's correction for the mesh.", "definitions": "A solution energy is that of putting one guest atom in the crystal, and is positive where that costs energy. The guest comes from body-centred cubic Li. A removed host atom joins its own pure element (body-centred cubic Nb; α-rhombohedral B), so energies for different sites aren't for one equilibrium. A relaxation volume is by how much the defect would swell the crystal at a fixed shape (which the bulk modulus also assumes), from the cell's pressure. The strain energy is roughly what that swelling would take off the solution energy, and hasn't been taken off.", "known_errors": "These solution energies haven't been checked against measurements. In tests, a final mesh 1.6 times as dense moved 9 solution energies by 0.03 eV on average (0.9% of their size, and 0.06 eV at most). Cells of twice the size moved 15 solution energies by 0.05 eV on average (1.4% of their size, and 0.19 eV at most). VASP in our DFT code's place moved 9 solution energies by 0.01 eV on average (0.3% of their size, and 0.03 eV at most).", "host": {"name": "NbB₂", "structure": "AlB₂ type", "space_group": "P6/mmm (191)", "r²SCAN lattice constants, Å": [3.102, 3.102, 3.324], "r²SCAN bulk modulus, GPa": 297, "supercell": "192 sites, at least 12.41 Å from their images", "formation energy, eV per atom": {"r²SCAN": -0.75, "PBEsol": -0.79, "RPBE": -0.71, "optB86b-vdW": -0.74}, "r²SCAN mean Bader charges, e": {"Nb": 1.42, "B": -0.71}}, "sites": {"on the Nb site": {"solution energy, eV": {"against pure Nb": {"r²SCAN": 0.1, "PBEsol": 0.5, "RPBE": 0.24, "optB86b-vdW": 0.25}}, "agreement": "r²SCAN, PBEsol, RPBE and optB86b-vdW put it from 0.10 to 0.50 eV, a spread of 400% of r²SCAN's value.", "in r²SCAN": {"guest's nearest atoms' distances, Å": {"B": [2.41, 2.41, 2.41, 2.41, 2.41, 2.41, 2.41, 2.41, 2.41, 2.41, 2.41, 2.41], "Nb": [3.09, 3.1, 3.1, 3.1, 3.1, 3.1]}, "guest's Bader charge, e": 0.88, "guest's Bader volume, Å³": 2.8, "guest's moment, μB": 0.0, "relaxation volume, Å³": -2.8, "those distances in the perfect crystal, Å": {"B": [2.44, 2.44, 2.44, 2.44, 2.44, 2.44, 2.44, 2.44, 2.44, 2.44, 2.44, 2.44], "Nb": [3.1, 3.1, 3.1, 3.1, 3.1, 3.1]}, "guest's distance from the site, Å": 0.0, "largest move of a host atom, Å": 0.04, "strain energy of the fixed cell, eV": 0.0, "atoms around the guest (x y z from it, Å)": "B 0.00 1.77 -1.63; B 1.53 0.88 -1.63; B -1.53 0.88 -1.63; B 1.53 -0.88 -1.63; B 0.00 -1.77 -1.63; B 1.53 0.88 1.63; B 0.00 1.77 1.63; B -1.53 -0.88 -1.63; B 1.53 -0.88 1.63; B -1.53 0.88 1.63; B 0.00 -1.77 1.63; B -1.53 -0.88 1.63; Nb 1.55 2.68 0.00; Nb 3.10 0.00 0.00; Nb -1.55 2.68 0.00; Nb -3.10 0.00 0.00; Nb 1.55 -2.68 0.00; Nb -1.55 -2.68 0.00; Nb 0.00 0.00 -3.34; Nb 0.00 0.00 3.34"}}, "added, as an interstitial": {"solution energy, eV": {"r²SCAN": 6.21, "PBEsol": 6.37, "RPBE": 6.12, "optB86b-vdW": 6.15}, "agreement": "r²SCAN, PBEsol, RPBE and optB86b-vdW put it from 6.12 to 6.37 eV, a spread of 4% of r²SCAN's value.", "in r²SCAN": {"form": "The guest is on a site of B, 0.11 Å from its centre. Empty or shared site: B (1.7 Å from the guest). An atom of B (2.0 Å from the guest) lies off the sites, 1.54 Å from an atom of B. An atom of B (2.0 Å from the guest) lies off the sites, 1.54 Å from an atom of B.", "guest's nearest atoms' distances, Å": {"B": [1.95, 1.95, 1.96, 1.96]}, "guest's moment, μB": 0.0, "relaxation volume, Å³": 14.4, "atoms around the guest (x y z from it, Å)": "B -1.64 1.06 0.00; B 1.64 1.06 0.00; B 0.00 -1.80 -0.77; B 0.00 -1.80 0.77; Nb 0.00 1.93 -1.67; Nb 0.00 1.93 1.67; Nb 1.63 -0.77 -1.82; Nb -1.63 -0.77 -1.82; Nb 1.63 -0.77 1.82; Nb -1.63 -0.77 1.82; B -1.43 -2.53 0.00; B 1.43 -2.53 0.00; B -3.10 0.11 0.00; B 3.10 0.11 0.00; B -1.56 2.81 0.00; B 1.57 2.81 0.00; B 0.00 0.12 -3.33; B 0.00 0.12 3.33; B -3.05 -1.67 0.00; B 3.05 -1.68 0.00", "strain energy of the fixed cell, eV": 0.11}}}, "notes_on_the_results": {"doubts": ["In r²SCAN this ideal crystal would gain by forming vacancies at any chemical potentials, so a real one probably differs from it, and nothing is given for an equilibrium."]}, "run_times": ["r²SCAN relaxation of the perfect supercell, in our DFT code (192 atoms): 84 s on 16 vCPUs (AMD EPYC).", "r²SCAN single points at the full cutoff, on the fine mesh with a search for lower electronic states, and on the coarse mesh, in our DFT code (192 atoms): 821 s on 16 vCPUs (AMD EPYC).", "single points in PBEsol, RPBE, optB86b-vdW, in our DFT code (192 atoms): 158 s on 8 vCPUs (AMD EPYC).", "relaxations of a reference crystal or molecule in each functional, in our DFT code, 8 runs (1 to 36 atoms): 5 to 49 s each on 8 vCPUs (AMD EPYC).", "a search for single sites' forms with the learned potential PET-OMat-S 1.0, which only proposes structures (192 atoms): 114 s on 4 vCPUs (AMD EPYC).", "r²SCAN relaxations of one site, in our DFT code (192 atoms): 152 s on 8 vCPUs (Intel Xeon 6975P-C).", "r²SCAN single points at the full cutoff, on the fine mesh with a search for lower electronic states, and on the coarse mesh, in our DFT code, 6 runs (192 to 193 atoms): 31 to 41 s each on one H100.", "single points in PBEsol, RPBE, optB86b-vdW, in our DFT code, 2 runs (192 to 193 atoms): 14 to 35 s each on one H100.", "a search for forms and paths with the learned potential PET-OMat-S 1.0, which only proposes structures (193 atoms): 1,039 s on 8 vCPUs (AMD EPYC).", "a stretch of the search for the lowest path, which is many r²SCAN relaxations and elastic bands, in our DFT code (193 atoms): 266 s on one H100."]}